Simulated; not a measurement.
{"material": "Fm-3m LaSe(100) on P-3m1 Ba₅Nb₄O₁₅(0001)", "family": "metals on semiconductors and insulators", "design": {"substrate": "Ba5Nb4O15", "film": "LaSe", "fit": 1}, "method": "One abrupt interface between two stoichiometric slabs in vacuum, at 0 K, with the film strained to the substrate. Indices are on the axes of each space group's standard setting. Each crystal was relaxed beforehand in r²SCAN+rVV10 in VASP. The learned potential PET-MAD ranked its faces and endings, and with D3 chose the arrangement, and but for magnetic metals and some other magnets set the film's thinning and inner displacements and each slab's far face, which DFT holds as they are. r²SCAN+rVV10 in our DFT code (PAW, 480 eV, dipole correction) relaxed up to 6 Å on each side of the interface, and the same atoms of each slab alone, for up to three pairs of endings. The values are those of the pair with the highest work of separation less the cost of its two cuts, which is the potential's less what the bare slabs gain in DFT. Band edges are those of the unstrained bulk crystals in HSE06, plus any spin–orbit shift from r²SCAN in VASP, lined up by the atoms' potentials in each slab's middle, and followed to the interface along any field there.", "check_against_measurements": {"summary": "The barriers were compared with published measurements on 249 pairs, whatever face was measured and with a pair's two barriers related by its measured gap, and were 0.45 eV off for electrons and 0.53 for holes (root mean square), with the largest misses on wide gaps. Their differences between two substrates under one metal beat predicting none, though for electrons only narrowly without the gaps of over 5 eV, but those between two metals on one substrate didn't: they were 0.44 eV off against 0.38, though 70% of those measured at 0.2 eV or more had the right sign. The works were compared with those of 62 pairs, mostly from liquid drops on ceramics or glass and then raised by 28% (the median by which the solid metals' calculated surface energies exceed their liquids' measured surface tensions), and were 0.76 J/m² too high on average, most of all on nitrides, SiC and diamond, and their differences were worse than predicting none (1.04 against 0.54 J/m²). The dipole is unchecked. Where two metals' barriers were calculated to differ by 0.65 eV or more, the measured difference was typically a third of that, so a ranking of metals is the calculation's, and may not hold in real contacts. The 25 electron barriers that were calculated at 0.6 eV or less, with 1.5 eV or more for holes, were 0.5 eV too low on average. About a fifth of the library was added after this comparison: most of its magnets, ordered alloys and semimetals, every crystal of over 24 atoms, and those with Pr, Nd or a noble gas. Eleven electron barriers with those metals, seven of them Cr's, were then 0.77 eV off, or 0.43 without Cr on BN, which was 2.2 eV too low. Three more were stopped unfinished.", "properties": {"electron barrier": {"bar": "missed, with an error in a change of substrate of 0.63 eV, against a bar of 0.40 and 1.31 for predicting no change", "least_change_taken_as_resolved": "0.65 eV"}, "hole barrier": {"bar": "missed, with an error in a change of substrate of 0.80 eV, against a bar of 0.40 and 1.71 for predicting no change", "least_change_taken_as_resolved": "0.8 eV"}}, "failed": {"a barrier's change between two metals on one substrate": "an error of 0.44 eV, against a bar of 0.40 and 0.38 for predicting no change", "work of separation": "an error in a change of 1.04 J/m², against a bar of 0.45 and 0.54 for predicting no change"}}, "known_limit": "Against measurements of liquid metals on crystals with a gap, this method's works of separation did worse than predicting no change. They are those of ideal, clean faces, and can be many times the measured ones, above all on diamond, SiC and nitrides.", "warnings": ["Nothing tests how far the two crystals would react in time, or whether this interface could be grown. Other faces, endings or oxygen contents can give very different values."], "caution": "Some of these results are doubtful; see the notes after them.", "substrate": {"formula": "Ba5Nb4O15", "space_group": "P-3m1", "lattice_lengths_A": [5.789, 5.789, 11.753], "face": "(0001)", "cells_in_the_ending": 1, "outer_planes_before_relaxing": "Ba, O₃ at 0.5 Å, Nb at 1.3 Å, BaO₃ at 2.7 Å", "on_the_relaxed_bare_face": "each element's outermost atom lies at a depth of 0.0 Å for Ba, 0.3 Å for O and 1.1 Å for Nb", "hse06_gap_eV": 4.1, "r2scan_rvv10_gap_without_spin_orbit_coupling_eV": 3.18, "spin_orbit_coupling_included": true, "bare_ionisation_energy_eV": 5.95, "bare_electron_affinity_eV": 1.85}, "film": {"formula": "LaSe", "space_group": "Fm-3m", "lattice_lengths_A": [6.083, 6.083, 6.083], "face": "(100)", "cells_in_the_ending": 1, "outer_planes_before_relaxing": "LaSe, LaSe at 3.0 Å", "on_the_relaxed_bare_face": "each element's outermost atom lies at a depth of 0.0 Å for Se and 0.4 Å for La", "note": "The lattice lengths are the unstrained crystal's, and the bare levels the strained film's.", "bare_work_function_eV": 2.38}, "fit": "5 cells of LaSe(100) on 3 of Ba₅Nb₄O₁₅(0001), with [001] along [11-20], in 87.1 Å² and 184 atoms; the film is strained by −1.1% and −4.8% in the plane and +0.8% along its normal", "values": {"electron_barrier_eV": 0.5, "hole_barrier_eV": 3.6, "work_of_separation_J_per_m2": 1.1, "shortest_distance_across_A": 2.25, "interface_dipole_eV": 0.04}, "standard_errors": {}, "definitions": {"electron_barrier_eV": "The substrate's conduction edge less the Fermi level.", "hole_barrier_eV": "The Fermi level less the substrate's valence edge.", "work_of_separation_J_per_m2": "The energy to part the interface into two relaxed slabs, with the film still strained.", "shortest_distance_across_A": "The shortest distance between an atom of the substrate and one of the film.", "interface_dipole_eV": "How far joining raises the film's levels against the substrate's, from where a common vacuum level puts them."}, "search": ["the learned potential PET-MAD, with D3's dispersion, relaxed 32 placings, and has a work of separation of 1.16 J/m² for this one", "Ba₅Nb₄O₁₅ ends, before relaxing and in one cell of its face, in Ba, O₃ at 0.5 Å, Nb at 1.3 Å, BaO₃ at 2.7 Å", "LaSe ends, before relaxing and in one cell of its face, in LaSe, LaSe at 3.0 Å"], "other_endings": [], "bonding": "shortest distance across 2.25 Å (La–O, the film's atom first); contacts within 1.17 times their covalent radii and 0.7 Å of both atoms' shortest: La–O 12.6 per nm² at 2.25–2.65 Å, Se–Ba 2.3 per nm² at 3.26–3.34 Å, La–Ba 1.1 per nm² at 3.62 Å", "structure": {"cell_A": [[5.789, 0.0, 0.0], [-2.894, 15.04, 0.0], [0.0, 0.0, 48.0]], "symbols": "Ba O O O Nb Ba O O O Nb Ba O O O Nb O O O Ba Nb O O O Ba Ba O O O Nb Ba O O O Nb Ba O O O Nb O O O Ba Nb O O O Ba Ba O O O Nb Ba O O O Nb Ba O O O Nb O O O Ba Nb O O O Ba Ba O O O Nb Ba O O O Nb Ba O O O Nb O O O Ba Nb O O O Ba Ba O O O Nb Ba O O O Nb Ba O O O Nb O O O Ba Nb O O O Ba Ba O O O Nb Ba O O O Nb Ba O O O Nb O O O Ba Nb O O O Ba La Se La Se La Se La Se La Se La Se La Se La Se La Se La Se La Se La Se La Se La Se La Se La Se La Se La Se La Se La Se", "substrate_atoms": 144, "positions_from_the_learned_potential_A": [[0.0, 3.35, 7.12], [2.9, 3.38, 7.38], [1.41, 0.83, 7.37], [4.37, 0.81, 7.38], [5.79, 0.0, 8.19], [2.89, 1.67, 9.43], [-0.0, 1.72, 9.69], [1.41, 4.15, 9.69], [4.38, 4.16, 9.68], [0.0, 3.34, 10.73], [0.0, 0.0, 11.96], [4.34, 2.51, 11.96], [1.45, 2.51, 11.96], [-0.0, 5.01, 11.96], [2.89, 1.67, 13.2], [2.89, 3.32, 14.22], [1.47, 0.85, 14.22], [4.32, 0.85, 14.22], [-0.0, 3.34, 14.42], [0.0, 0.0, 15.7], [-0.0, 1.65, 16.52], [1.47, 4.19, 16.52], [4.32, 4.19, 16.52], [2.89, 1.67, 17.0], [-0.0, 3.34, 18.68], [2.89, 3.37, 19.15], [1.43, 0.82, 19.15], [4.36, 0.82, 19.15], [0.0, 0.0, 19.98], [2.89, 1.67, 21.26], [-0.0, 1.7, 21.45], [1.43, 4.17, 21.45], [4.36, 4.17, 21.45], [-0.0, 3.34, 22.48], [0.0, 0.0, 23.72], [4.34, 2.51, 23.72], [1.45, 2.51, 23.72], [-0.0, 5.01, 23.72], [2.89, 1.66, 24.83], [2.89, 3.32, 26.08], [1.45, 0.85, 26.01], [4.34, 0.85, 26.01], [-0.0, 3.32, 26.06], [2.89, 15.04, 27.24], [0.0, 1.68, 28.29], [1.52, 4.23, 28.62], [4.27, 4.22, 28.61], [2.89, 1.74, 28.2], [2.9, 8.36, 7.12], [0.0, 8.39, 7.38], [4.31, 5.84, 7.37], [1.47, 5.82, 7.38], [2.89, 5.01, 8.19], [-0.0, 6.69, 9.43], [2.89, 6.73, 9.69], [-1.48, 9.17, 9.69], [1.49, 9.17, 9.68], [2.89, 8.36, 10.73], [2.89, 5.01, 11.96], [1.45, 7.52, 11.96], [-1.45, 7.52, 11.96], [2.89, 10.03, 11.96], [-0.0, 6.68, 13.2], [-0.0, 8.33, 14.22], [4.36, 5.86, 14.22], [1.43, 5.86, 14.22], [2.89, 8.36, 14.42], [2.89, 5.01, 15.7], [2.89, 6.66, 16.52], [-1.43, 9.2, 16.52], [1.43, 9.2, 16.52], [-0.0, 6.68, 17.0], [2.89, 8.36, 18.68], [-0.0, 8.38, 19.15], [4.32, 5.84, 19.15], [1.47, 5.84, 19.15], [2.89, 5.01, 19.98], [-0.0, 6.68, 21.26], [2.89, 6.71, 21.45], [-1.47, 9.18, 21.45], [1.47, 9.18, 21.45], [2.89, 8.36, 22.48], [2.89, 5.01, 23.72], [1.45, 7.52, 23.72], [-1.45, 7.52, 23.72], [2.89, 10.03, 23.72], [0.0, 6.7, 24.84], [0.0, 8.36, 26.09], [4.34, 5.82, 26.07], [1.44, 5.82, 26.07], [2.9, 8.36, 26.26], [2.89, 4.99, 27.27], [2.89, 6.56, 28.47], [-1.31, 9.26, 28.52], [1.31, 9.27, 28.52], [-0.0, 6.54, 28.18], [0.0, 13.37, 7.12], [2.9, 13.4, 7.38], [1.41, 10.85, 7.37], [-1.42, 10.84, 7.38], [-0.0, 10.03, 8.19], [2.89, 11.7, 9.43], [-0.0, 11.74, 9.69], [1.41, 14.18, 9.69], [-1.41, 14.18, 9.68], [0.0, 13.37, 10.73], [-0.0, 10.03, 11.96], [-1.45, 12.53, 11.96], [1.45, 12.53, 11.96], [-0.0, 15.04, 11.96], [2.89, 11.7, 13.2], [2.89, 13.34, 14.22], [1.47, 10.87, 14.22], [-1.47, 10.87, 14.22], [-0.0, 13.37, 14.42], [-0.0, 10.03, 15.7], [-0.0, 11.67, 16.52], [1.47, 14.22, 16.52], [-1.47, 14.22, 16.52], [2.89, 11.7, 17.0], [-0.0, 13.37, 18.68], [2.89, 13.39, 19.15], [1.43, 10.85, 19.15], [-1.43, 10.85, 19.15], [-0.0, 10.03, 19.98], [2.89, 11.7, 21.26], [-0.0, 11.72, 21.45], [1.43, 14.19, 21.45], [-1.43, 14.19, 21.45], [-0.0, 13.37, 22.48], [-0.0, 10.03, 23.72], [-1.45, 12.53, 23.72], [1.45, 12.53, 23.72], [-0.0, 15.04, 23.72], [2.89, 11.69, 24.85], [2.89, 13.35, 26.05], [1.47, 10.86, 26.08], [-1.48, 10.86, 26.09], [0.0, 13.37, 26.07], [0.0, 10.08, 27.34], [-0.0, 11.76, 28.38], [1.45, 14.27, 28.28], [-1.45, 14.27, 28.28], [2.9, 11.67, 28.32], [-0.01, 5.53, 40.53], [2.89, 5.53, 40.88], [2.89, 5.52, 37.67], [-0.0, 5.52, 37.62], [-0.01, 5.54, 34.55], [2.89, 5.49, 34.44], [2.89, 5.5, 30.52], [-0.0, 5.85, 31.41], [-0.01, 11.55, 40.53], [2.89, 11.55, 40.88], [2.89, 11.54, 37.67], [-0.0, 11.54, 37.62], [-0.01, 11.53, 34.73], [2.89, 11.54, 34.78], [2.89, 11.47, 31.99], [-0.01, 11.47, 31.76], [2.89, 8.54, 40.53], [-0.01, 8.54, 40.88], [-0.0, 8.53, 37.67], [2.89, 8.53, 37.62], [2.89, 8.49, 34.61], [-0.0, 8.52, 34.54], [0.01, 8.91, 30.52], [2.9, 8.53, 31.5], [2.89, 2.52, 40.53], [-0.01, 2.52, 40.88], [-0.0, 2.52, 37.67], [2.89, 2.51, 37.62], [2.89, 2.5, 34.48], [-0.01, 2.53, 34.49], [0.0, 3.03, 30.08], [2.9, 2.47, 31.36], [2.89, 14.55, 40.53], [-0.01, 14.55, 40.88], [-0.0, 14.55, 37.67], [2.89, 14.55, 37.62], [2.89, 14.57, 34.51], [-0.01, 14.56, 34.55], [0.0, 13.72, 29.95], [2.89, 14.32, 31.35]], "relaxed_positions_A": [[0.0, 3.35, 7.12], [2.9, 3.38, 7.38], [1.41, 0.83, 7.37], [4.37, 0.81, 7.38], [5.79, 0.0, 8.19], [2.89, 1.67, 9.43], [-0.0, 1.72, 9.69], [1.41, 4.15, 9.69], [4.38, 4.16, 9.68], [0.0, 3.34, 10.73], [0.0, 0.0, 11.96], [4.34, 2.51, 11.96], [1.45, 2.51, 11.96], [0.0, 5.01, 11.96], [2.89, 1.67, 13.2], [2.89, 3.32, 14.22], [1.47, 0.85, 14.22], [4.32, 0.85, 14.22], [0.0, 3.34, 14.42], [0.0, 0.0, 15.7], [0.0, 1.65, 16.52], [1.47, 4.19, 16.52], [4.32, 4.19, 16.52], [2.89, 1.67, 17.0], [0.0, 3.34, 18.68], [2.89, 3.37, 19.15], [1.43, 0.82, 19.15], [4.36, 0.82, 19.15], [0.0, 0.0, 19.98], [2.89, 1.67, 21.26], [0.0, 1.7, 21.45], [1.43, 4.17, 21.45], [4.36, 4.17, 21.45], [0.0, 3.34, 22.48], [0.0, 0.0, 23.72], [4.34, 2.51, 23.72], [1.45, 2.51, 23.72], [0.0, 5.01, 23.72], [2.9, 1.66, 24.83], [2.9, 3.32, 26.09], [1.44, 0.85, 26.01], [4.35, 0.85, 26.01], [0.0, 3.33, 26.07], [2.89, 15.03, 27.25], [0.0, 1.68, 28.31], [1.52, 4.23, 28.62], [4.27, 4.23, 28.62], [2.9, 1.72, 28.22], [2.9, 8.36, 7.12], [0.0, 8.39, 7.38], [4.31, 5.84, 7.37], [1.47, 5.82, 7.38], [2.89, 5.01, 8.19], [-0.0, 6.69, 9.43], [2.89, 6.73, 9.69], [-1.48, 9.17, 9.69], [1.49, 9.17, 9.68], [2.89, 8.36, 10.73], [2.89, 5.01, 11.96], [1.45, 7.52, 11.96], [-1.45, 7.52, 11.96], [2.89, 10.03, 11.96], [0.0, 6.68, 13.2], [0.0, 8.33, 14.22], [4.36, 5.86, 14.22], [1.43, 5.86, 14.22], [2.89, 8.36, 14.42], [2.89, 5.01, 15.7], [2.89, 6.66, 16.52], [-1.43, 9.2, 16.52], [1.43, 9.2, 16.52], [0.0, 6.68, 17.0], [2.89, 8.36, 18.68], [0.0, 8.38, 19.15], [4.32, 5.84, 19.15], [1.47, 5.84, 19.15], [2.89, 5.01, 19.98], [0.0, 6.68, 21.26], [2.89, 6.71, 21.45], [-1.47, 9.18, 21.45], [1.47, 9.18, 21.45], [2.89, 8.36, 22.48], [2.89, 5.01, 23.72], [1.45, 7.52, 23.72], [-1.45, 7.52, 23.72], [2.89, 10.03, 23.72], [0.0, 6.69, 24.85], [0.0, 8.34, 26.09], [4.34, 5.81, 26.07], [1.45, 5.81, 26.07], [2.89, 8.35, 26.25], [2.89, 4.99, 27.27], [2.89, 6.57, 28.44], [-1.32, 9.27, 28.5], [1.32, 9.27, 28.51], [-0.0, 6.54, 28.18], [0.0, 13.37, 7.12], [2.9, 13.4, 7.38], [1.41, 10.85, 7.37], [-1.42, 10.84, 7.38], [-0.0, 10.03, 8.19], [2.89, 11.7, 9.43], [-0.0, 11.74, 9.69], [1.41, 14.18, 9.69], [-1.41, 14.18, 9.68], [0.0, 13.37, 10.73], [0.0, 10.03, 11.96], [-1.45, 12.53, 11.96], [1.45, 12.53, 11.96], [0.0, 15.04, 11.96], [2.89, 11.7, 13.2], [2.89, 13.34, 14.22], [1.47, 10.87, 14.22], [-1.47, 10.87, 14.22], [0.0, 13.37, 14.42], [0.0, 10.03, 15.7], [0.0, 11.67, 16.52], [1.47, 14.22, 16.52], [-1.47, 14.22, 16.52], [2.89, 11.7, 17.0], [0.0, 13.37, 18.68], [2.89, 13.39, 19.15], [1.43, 10.85, 19.15], [-1.43, 10.85, 19.15], [0.0, 10.03, 19.98], [2.89, 11.7, 21.26], [0.0, 11.72, 21.45], [1.43, 14.19, 21.45], [-1.43, 14.19, 21.45], [0.0, 13.37, 22.48], [0.0, 10.03, 23.72], [-1.45, 12.53, 23.72], [1.45, 12.53, 23.72], [0.0, 15.04, 23.72], [2.9, 11.69, 24.85], [2.9, 13.35, 26.05], [1.47, 10.86, 26.07], [-1.47, 10.86, 26.07], [0.0, 13.37, 26.08], [-0.0, 10.09, 27.34], [0.0, 11.75, 28.38], [1.45, 14.28, 28.29], [-1.44, 14.28, 28.29], [2.89, 11.65, 28.33], [-0.01, 5.53, 40.54], [2.89, 5.53, 40.89], [2.89, 5.52, 37.68], [-0.0, 5.52, 37.62], [-0.0, 5.52, 34.56], [2.89, 5.49, 34.45], [2.9, 5.51, 30.49], [0.0, 5.85, 31.45], [-0.01, 11.54, 40.54], [2.89, 11.54, 40.89], [2.89, 11.54, 37.68], [-0.0, 11.53, 37.62], [-0.0, 11.53, 34.72], [2.89, 11.53, 34.76], [2.89, 11.42, 31.94], [0.0, 11.45, 31.82], [2.89, 8.53, 40.54], [-0.01, 8.53, 40.89], [-0.0, 8.53, 37.68], [2.89, 8.53, 37.62], [2.89, 8.48, 34.61], [-0.0, 8.51, 34.54], [0.0, 8.91, 30.47], [2.9, 8.48, 31.53], [2.89, 2.52, 40.54], [-0.01, 2.52, 40.89], [-0.0, 2.51, 37.68], [2.89, 2.51, 37.62], [2.89, 2.5, 34.48], [-0.0, 2.52, 34.47], [-0.0, 3.02, 30.11], [2.89, 2.48, 31.39], [2.89, 14.55, 40.54], [-0.01, 14.55, 40.89], [-0.0, 14.54, 37.68], [2.89, 14.54, 37.62], [2.89, 14.57, 34.5], [-0.0, 14.54, 34.54], [-0.0, 13.72, 29.98], [2.89, 14.29, 31.37]], "largest_force_eV_per_A": 0.024}, "notes_on_the_results": {"warnings": ["The joined cell has rearranged, moving an atom of La in LaSe by 1.8 Å, and another search could end elsewhere."]}, "run_times": ["structure search with the learned potential PET-MAD and D3 (184 atoms): 581 s on 16 vCPUs (AMD EPYC).", "r²SCAN+rVV10 potentials and edges of a bulk crystal in our DFT code (24 atoms): 6 s on 16 vCPUs (AMD EPYC).", "HSE06 band edges of a bulk crystal in our DFT code (24 atoms): 9 s on 60 vCPUs (AMD EPYC).", "r²SCAN+rVV10 relaxation of a slab in our DFT code, 3 runs (40 to 184 atoms): 88 to 805 s each on 16 vCPUs (AMD EPYC).", "r²SCAN+rVV10 single point of a slab in our DFT code, 3 runs (40 to 184 atoms): 52 to 415 s each on 16 vCPUs (AMD EPYC)."]}